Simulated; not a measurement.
{"series": "Ordered monolayers: R = phenyl; bare Mo(110); 4.77 molecules per nm²", "what_changes": "the head", "about": "These values are gathered from the members' own records, and the series may have further members that aren't given here. A pair of members is compared in the methods that have both. The methods disagree on it if two put it in opposite orders, each by more than any stated margin, and it's otherwise too close to tell if one is within that margin. Signs are counted likewise. A percentage is null where the mean size is within the margin. Agreement between methods doesn't show that they're right.", "quantities": [{"quantity": "the energy of the equation, per molecule, in eV", "methods_and_checks": ["Plane-wave PAW DFT in VASP 6.6.1, at 0 K with no vibrations. rev-vdW-DF2 relaxed the structures, and r²SCAN+rVV10, optB88-vdW and BEEF-vdW are single points on those. These calculations missed our marks against measured monolayers, as their changes of work function are off by 69 to 87%, mostly too negative, and their energies are unchecked. A second, harder search of 55 random layers found a packing over 0.1 eV lower for 3 of them, by up to 0.3 eV (16%). It moved their changes of work function, which depend strongly on the packing, by about 0.14 eV (12%) on average, and by up to 1.6 eV."], "members": [{"member": "R–COOH → RCOO* + ½ H₂", "note": "A carboxylate has bent over, and binds through its carbon too, with two single C–O bonds. Its dipole is unlike the upright form's.", "rev-vdW-DF2": -2.52, "r²SCAN+rVV10": -2.68, "optB88-vdW": -2.72, "BEEF-vdW": -1.98}, {"member": "R–C≡CH → RCC* + ½ H₂", "rev-vdW-DF2": -3.65, "r²SCAN+rVV10": -3.94, "optB88-vdW": -3.6, "BEEF-vdW": -3.04}, {"member": "R–NH₂ → RNH₂*", "note": "Not every molecule has a bond to the face, going by distances. A ring has leant over, and binds the metal through its own carbons, so its values are unlike an upright layer's, which in BEEF-vdW is often the lower.", "rev-vdW-DF2": -1.78, "r²SCAN+rVV10": -1.93, "optB88-vdW": -1.75, "BEEF-vdW": -1.14}, {"member": "R–OH → RO* + ½ H₂", "rev-vdW-DF2": -1.98, "r²SCAN+rVV10": -2.1, "optB88-vdW": -2.17, "BEEF-vdW": -1.58}, {"member": "R–PO(OH)₂ → RPO₃* + H₂", "rev-vdW-DF2": -3.26, "r²SCAN+rVV10": -3.52, "optB88-vdW": -3.52, "BEEF-vdW": -2.67}, {"member": "R–PO(OH)₂ → RPO₃H* + ½ H₂", "rev-vdW-DF2": -3.23, "r²SCAN+rVV10": -3.46, "optB88-vdW": -3.47, "BEEF-vdW": -2.55}, {"member": "R–SH → RS* + ½ H₂", "rev-vdW-DF2": -2.79, "r²SCAN+rVV10": -2.96, "optB88-vdW": -2.86, "BEEF-vdW": -2.37}, {"member": "R–SO₃H → RSO₃* + ½ H₂", "rev-vdW-DF2": -2.9, "r²SCAN+rVV10": -3.16, "optB88-vdW": -3.15, "BEEF-vdW": -2.36}], "agreement": {"margin": 0.1, "all methods": {"on_each_member's_sign": {"agree": 8, "disagree": 0}, "on_each_pair's_order": {"agree": 25, "disagree": 0, "too_close_to_tell": 3}}, "r²SCAN+rVV10 against rev-vdW-DF2": {"on_each_member's_sign": {"agree": 8, "disagree": 0}, "on_each_pair's_order": {"agree": 27, "disagree": 0, "too_close_to_tell": 1}, "mean_difference": -0.205, "mean_absolute_difference_as_percent_of_the_mean_size": 7.4, "mean_absolute_difference_in_changes_between_members_as_percent_of_their_mean_size": 9.7}, "optB88-vdW against rev-vdW-DF2": {"on_each_member's_sign": {"agree": 8, "disagree": 0}, "on_each_pair's_order": {"agree": 26, "disagree": 0, "too_close_to_tell": 2}, "mean_difference": -0.141, "mean_absolute_difference_as_percent_of_the_mean_size": 5.8, "mean_absolute_difference_in_changes_between_members_as_percent_of_their_mean_size": 18.8}, "BEEF-vdW against rev-vdW-DF2": {"on_each_member's_sign": {"agree": 8, "disagree": 0}, "on_each_pair's_order": {"agree": 26, "disagree": 0, "too_close_to_tell": 2}, "mean_difference": 0.552, "mean_absolute_difference_as_percent_of_the_mean_size": 20.0, "mean_absolute_difference_in_changes_between_members_as_percent_of_their_mean_size": 15.3}}}, {"quantity": "the change of work function, in eV", "methods_and_checks": ["Plane-wave PAW DFT in VASP 6.6.1, at 0 K with no vibrations. rev-vdW-DF2 relaxed the structures, and r²SCAN+rVV10, optB88-vdW and BEEF-vdW are single points on those. These calculations missed our marks against measured monolayers, as their changes of work function are off by 69 to 87%, mostly too negative, and their energies are unchecked. A second, harder search of 55 random layers found a packing over 0.1 eV lower for 3 of them, by up to 0.3 eV (16%). It moved their changes of work function, which depend strongly on the packing, by about 0.14 eV (12%) on average, and by up to 1.6 eV."], "members": [{"member": "R–COOH → RCOO* + ½ H₂", "note": "A carboxylate has bent over, and binds through its carbon too, with two single C–O bonds. Its dipole is unlike the upright form's.", "rev-vdW-DF2": -1.39, "r²SCAN+rVV10": -1.46, "optB88-vdW": -1.34, "BEEF-vdW": -1.24}, {"member": "R–C≡CH → RCC* + ½ H₂", "rev-vdW-DF2": -0.77, "r²SCAN+rVV10": -0.76, "optB88-vdW": -0.72, "BEEF-vdW": -0.61}, {"member": "R–NH₂ → RNH₂*", "note": "Not every molecule has a bond to the face, going by distances. A ring has leant over, and binds the metal through its own carbons, so its values are unlike an upright layer's, which in BEEF-vdW is often the lower.", "rev-vdW-DF2": -2.27, "r²SCAN+rVV10": -2.38, "optB88-vdW": -2.23, "BEEF-vdW": -2.12}, {"member": "R–OH → RO* + ½ H₂", "rev-vdW-DF2": -1.54, "r²SCAN+rVV10": -1.6, "optB88-vdW": -1.51, "BEEF-vdW": -1.41}, {"member": "R–PO(OH)₂ → RPO₃* + H₂", "rev-vdW-DF2": -2.14, "r²SCAN+rVV10": -2.2, "optB88-vdW": -2.09, "BEEF-vdW": -1.96}, {"member": "R–PO(OH)₂ → RPO₃H* + ½ H₂", "rev-vdW-DF2": -2.73, "r²SCAN+rVV10": -2.85, "optB88-vdW": -2.7, "BEEF-vdW": -2.58}, {"member": "R–SH → RS* + ½ H₂", "rev-vdW-DF2": -1.74, "r²SCAN+rVV10": -1.8, "optB88-vdW": -1.7, "BEEF-vdW": -1.58}, {"member": "R–SO₃H → RSO₃* + ½ H₂", "rev-vdW-DF2": -2.87, "r²SCAN+rVV10": -3.02, "optB88-vdW": -2.84, "BEEF-vdW": -2.73}], "agreement": {"margin": 0.3, "all methods": {"on_each_member's_sign": {"agree": 8, "disagree": 0}, "on_each_pair's_order": {"agree": 24, "disagree": 0, "too_close_to_tell": 4}}, "r²SCAN+rVV10 against rev-vdW-DF2": {"on_each_member's_sign": {"agree": 8, "disagree": 0}, "on_each_pair's_order": {"agree": 24, "disagree": 0, "too_close_to_tell": 4}, "mean_difference": -0.0775, "mean_absolute_difference_as_percent_of_the_mean_size": 4.1, "mean_absolute_difference_in_changes_between_members_as_percent_of_their_mean_size": 6.6}, "optB88-vdW against rev-vdW-DF2": {"on_each_member's_sign": {"agree": 8, "disagree": 0}, "on_each_pair's_order": {"agree": 24, "disagree": 0, "too_close_to_tell": 4}, "mean_difference": 0.04, "mean_absolute_difference_as_percent_of_the_mean_size": 2.1, "mean_absolute_difference_in_changes_between_members_as_percent_of_their_mean_size": 1.3}, "BEEF-vdW against rev-vdW-DF2": {"on_each_member's_sign": {"agree": 8, "disagree": 0}, "on_each_pair's_order": {"agree": 24, "disagree": 0, "too_close_to_tell": 4}, "mean_difference": 0.153, "mean_absolute_difference_as_percent_of_the_mean_size": 7.9, "mean_absolute_difference_in_changes_between_members_as_percent_of_their_mean_size": 2.0}}}]}